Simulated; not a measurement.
{"material": "P-62m Pt₂Ge(10-10) on Pm-3m Ca₃PN(110)", "family": "metals on semiconductors and insulators", "design": {"substrate": "Ca3PN", "film": "Pt2Ge", "fit": 1}, "method": "One abrupt interface between two stoichiometric slabs in vacuum, at 0 K, with the film strained to the substrate. Indices are on the axes of each space group's standard setting. Each crystal was relaxed beforehand in r²SCAN+rVV10 in VASP. The learned potential PET-MAD ranked its faces and endings, and with D3 chose the arrangement, and but for magnetic metals and some other magnets set the film's thinning and inner displacements and each slab's far face, which DFT holds as they are. r²SCAN+rVV10 in our DFT code (PAW, 480 eV, dipole correction) relaxed up to 6 Å on each side of the interface, and the same atoms of each slab alone, for up to three pairs of endings. The values are those of the pair with the highest work of separation less the cost of its two cuts, which is the potential's less what the bare slabs gain in DFT. Band edges are those of the unstrained bulk crystals in HSE06, plus any spin–orbit shift from r²SCAN in VASP, lined up by the atoms' potentials in each slab's middle, and followed to the interface along any field there.", "check_against_measurements": {"summary": "The barriers were compared with published measurements on 249 pairs, whatever face was measured and with a pair's two barriers related by its measured gap, and were 0.45 eV off for electrons and 0.53 for holes (root mean square), with the largest misses on wide gaps. Their differences between two substrates under one metal beat predicting none, though for electrons only narrowly without the gaps of over 5 eV, but those between two metals on one substrate didn't: they were 0.44 eV off against 0.38, though 70% of those measured at 0.2 eV or more had the right sign. The works were compared with those of 62 pairs, mostly from liquid drops on ceramics or glass and then raised by 28% (the median by which the solid metals' calculated surface energies exceed their liquids' measured surface tensions), and were 0.76 J/m² too high on average, most of all on nitrides, SiC and diamond, and their differences were worse than predicting none (1.04 against 0.54 J/m²). The dipole is unchecked. Where two metals' barriers were calculated to differ by 0.65 eV or more, the measured difference was typically a third of that, so a ranking of metals is the calculation's, and may not hold in real contacts. The 25 electron barriers that were calculated at 0.6 eV or less, with 1.5 eV or more for holes, were 0.5 eV too low on average. About a fifth of the library was added after this comparison: most of its magnets, ordered alloys and semimetals, every crystal of over 24 atoms, and those with Pr, Nd or a noble gas. Eleven electron barriers with those metals, seven of them Cr's, were then 0.77 eV off, or 0.43 without Cr on BN, which was 2.2 eV too low. Three more were stopped unfinished.", "properties": {"electron barrier": {"bar": "missed, with an error in a change of substrate of 0.63 eV, against a bar of 0.40 and 1.31 for predicting no change", "least_change_taken_as_resolved": "0.65 eV"}, "hole barrier": {"bar": "missed, with an error in a change of substrate of 0.80 eV, against a bar of 0.40 and 1.71 for predicting no change", "least_change_taken_as_resolved": "0.8 eV"}}, "failed": {"a barrier's change between two metals on one substrate": "an error of 0.44 eV, against a bar of 0.40 and 0.38 for predicting no change", "work of separation": "an error in a change of 1.04 J/m², against a bar of 0.45 and 0.54 for predicting no change"}}, "known_limit": "Against measurements of liquid metals on crystals with a gap, this method's works of separation did worse than predicting no change. They are those of ideal, clean faces, and can be many times the measured ones, above all on diamond, SiC and nitrides.", "warnings": ["Nothing tests how far the two crystals would react in time, or whether this interface could be grown. Other faces, endings or oxygen contents can give very different values."], "caution": "Some of these results are doubtful; see the notes after them.", "substrate": {"formula": "Ca3PN", "space_group": "Pm-3m", "lattice_lengths_A": [4.697, 4.697, 4.697], "face": "(110)", "cells_in_the_ending": 1, "outer_planes_before_relaxing": "Ca, CaPN at 1.7 Å (the cut goes through a plane of Ca₂, and leaves it partly filled, with Ca)", "on_the_relaxed_bare_face": "each element's outermost atom lies at a depth of 0.0 Å for Ca, 1.0 Å for N and 1.3 Å for P", "hse06_gap_eV": 1.62, "r2scan_rvv10_gap_without_spin_orbit_coupling_eV": 1.11, "spin_orbit_coupling_included": false, "bare_ionisation_energy_eV": 2.19, "bare_electron_affinity_eV": 0.57}, "film": {"formula": "Pt2Ge", "space_group": "P-62m", "lattice_lengths_A": [6.712, 6.712, 3.548], "face": "(10-10)", "cells_in_the_ending": 1, "outer_planes_before_relaxing": "PtGe, Pt at 0.6 Å, Pt₂Ge at 2.2 Å", "on_the_relaxed_bare_face": "each element's outermost atom lies at a depth of 0.0 Å for Ge and 0.1 Å for Pt", "note": "The lattice lengths are the unstrained crystal's, and the bare levels the strained film's.", "bare_work_function_eV": 5.12}, "fit": "4 cells of Pt₂Ge(10-10) on 3 of Ca₃PN(110), with [1-210] along [1-10], in 93.6 Å² and 177 atoms; the film is strained by −0.7% and −1.0% in the plane and +1.6% along its normal", "values": {"electron_barrier_eV": 1.36, "hole_barrier_eV": 0.25, "work_of_separation_J_per_m2": 2.4, "shortest_distance_across_A": 1.86, "interface_dipole_eV": 3.18}, "standard_errors": {"electron_barrier_eV": 0.2, "hole_barrier_eV": 0.2, "interface_dipole_eV": 0.2}, "definitions": {"electron_barrier_eV": "The substrate's conduction edge less the Fermi level.", "hole_barrier_eV": "The Fermi level less the substrate's valence edge.", "work_of_separation_J_per_m2": "The energy to part the interface into two relaxed slabs, with the film still strained.", "shortest_distance_across_A": "The shortest distance between an atom of the substrate and one of the film.", "interface_dipole_eV": "How far joining raises the film's levels against the substrate's, from where a common vacuum level puts them.", "standard_errors": "Rough allowances for tied endings, a field in a slab, charge in r²SCAN's bands or a semimetal's gap on the k-mesh. They aren't statistical, and leave out the method's own error."}, "search": ["the learned potential PET-MAD, with D3's dispersion, relaxed 32 placings, and has a work of separation of 2.53 J/m² for this one", "Ca₃PN ends, before relaxing and in one cell of its face, in Ca, CaPN at 1.7 Å (the cut goes through a plane of Ca₂, and leaves it partly filled, with Ca)", "Pt₂Ge ends, before relaxing and in one cell of its face, in PtGe, Pt at 0.6 Å, Pt₂Ge at 2.2 Å"], "other_endings": [], "bonding": "shortest distance across 1.86 Å (Ge–N, the film's atom first); contacts within 1.17 times their covalent radii and 0.7 Å of both atoms' shortest: Ge–N 2.1 per nm² at 1.86–1.87 Å, Pt–P 3.2 per nm² at 2.41 Å, Pt–Ca 17.1 per nm² at 2.83–3.56 Å, Ge–Ca 5.3 per nm² at 3.06–3.46 Å", "structure": {"cell_A": [[0.0, 6.643, 0.0], [-14.092, 0.0, 0.0], [0.0, 0.0, 48.0]], "symbols": "Ca Ca P N Ca Ca Ca P N Ca Ca Ca P N Ca Ca Ca P N Ca Ca Ca P N Ca Ca Ca P N Ca Ca Ca P N Ca Ca Ca P N Ca Ca Ca P N Ca Ca Ca P N Ca Ca Ca P N Ca Ca Ca P N Ca Ca Ca P N Ca Ca Ca P N Ca Ca Ca P N Ca Ca Ca P N Ca Ca Ca P N Ca Ca Ca P N Ca Ca Ca P N Ca Ca Ca P N Ca Ca Ca P N Ca Pt Ge Pt Pt Pt Ge Pt Ge Pt Pt Ge Pt Pt Pt Ge Pt Ge Pt Pt Ge Pt Pt Pt Ge Pt Ge Pt Pt Ge Pt Pt Pt Ge Pt Ge Pt Pt Ge Pt Pt Pt Ge Pt Ge Pt Pt Ge Pt Pt Pt Ge Pt Ge Pt Pt Ge Pt Pt Pt Ge Pt Ge Pt Pt Ge Pt Pt Pt Ge Pt Ge Pt", "substrate_atoms": 105, "positions_from_the_learned_potential_A": [[-7.05, 5.43, 7.12], [-9.4, 3.08, 8.16], [-9.4, 6.52, 8.47], [-7.05, 3.47, 8.18], [-7.05, 1.42, 9.65], [-7.05, 4.7, 10.15], [-9.4, 0.04, 11.55], [-9.4, 3.27, 11.61], [-7.05, 6.62, 11.54], [-7.05, 4.98, 13.19], [-7.05, 1.66, 13.19], [-9.39, 3.32, 14.85], [-9.39, 0.0, 14.85], [-7.05, 3.32, 14.85], [-7.05, 1.66, 16.51], [-7.05, 4.98, 16.51], [-9.39, 0.0, 18.18], [-9.39, 3.32, 18.18], [-7.05, 0.0, 18.18], [-7.05, 4.98, 19.84], [-7.05, 1.66, 19.84], [-9.39, 3.32, 21.5], [-9.39, 0.0, 21.5], [-7.05, 3.32, 21.5], [-7.05, 1.66, 23.16], [-7.05, 4.98, 23.16], [-9.38, 6.56, 24.82], [-9.38, 3.29, 24.78], [-7.03, 6.59, 24.83], [-6.84, 4.7, 26.28], [-7.06, 1.3, 26.77], [-9.39, 3.4, 27.97], [-9.38, 6.31, 27.75], [-7.0, 3.31, 28.22], [-7.1, 5.46, 29.58], [-2.35, 5.43, 7.12], [-4.7, 3.08, 8.16], [-4.7, 6.52, 8.47], [-2.35, 3.47, 8.18], [-2.35, 1.42, 9.65], [-2.35, 4.7, 10.15], [-4.7, 0.04, 11.55], [-4.7, 3.27, 11.61], [-2.35, 6.62, 11.54], [-2.35, 4.98, 13.19], [-2.35, 1.66, 13.19], [-4.7, 3.32, 14.85], [-4.7, 0.0, 14.85], [-2.35, 3.32, 14.85], [-2.35, 1.66, 16.51], [-2.35, 4.98, 16.51], [-4.7, 0.0, 18.18], [-4.7, 3.32, 18.18], [-2.35, 0.0, 18.18], [-2.35, 4.98, 19.84], [-2.35, 1.66, 19.84], [-4.7, 3.32, 21.5], [-4.7, 0.0, 21.5], [-2.35, 3.32, 21.5], [-2.35, 1.66, 23.16], [-2.35, 4.98, 23.16], [-4.68, 0.14, 24.79], [-4.74, 3.31, 24.62], [-2.36, 6.64, 24.81], [-2.39, 4.65, 26.14], [-2.34, 1.33, 26.86], [-4.56, 3.24, 28.41], [-4.74, 6.44, 27.79], [-2.35, 3.41, 27.98], [-2.3, 5.35, 29.35], [-11.75, 5.43, 7.12], [-0.0, 3.08, 8.16], [-0.01, 6.52, 8.47], [-11.75, 3.47, 8.18], [-11.74, 1.42, 9.65], [-11.74, 4.7, 10.15], [-0.0, 0.04, 11.55], [-0.01, 3.27, 11.61], [-11.75, 6.62, 11.54], [-11.74, 4.98, 13.19], [-11.74, 1.66, 13.19], [0.0, 3.32, 14.85], [0.0, 0.0, 14.85], [-11.74, 3.32, 14.85], [-11.74, 1.66, 16.51], [-11.74, 4.98, 16.51], [0.0, 0.0, 18.18], [0.0, 3.32, 18.18], [-11.74, 0.0, 18.18], [-11.74, 4.98, 19.84], [-11.74, 1.66, 19.84], [0.0, 3.32, 21.5], [0.0, 0.0, 21.5], [-11.74, 3.32, 21.5], [-11.74, 1.66, 23.16], [-11.74, 4.98, 23.16], [-0.02, 0.08, 24.77], [-14.07, 3.31, 24.63], [-11.75, 6.59, 24.8], [-11.92, 4.7, 26.25], [-11.74, 1.27, 26.7], [-0.12, 3.27, 28.28], [-14.05, 6.37, 27.72], [-11.79, 3.29, 28.09], [-11.63, 5.27, 29.71], [-9.31, 4.05, 40.85], [-11.07, 5.86, 40.88], [-11.07, 1.76, 40.5], [-9.31, 6.5, 39.15], [-11.08, 4.24, 38.7], [-9.31, 2.34, 38.85], [-11.07, 1.3, 37.2], [-10.98, 5.6, 36.77], [-9.3, 3.5, 36.58], [-9.31, 6.4, 35.34], [-11.14, 2.45, 34.99], [-10.02, 4.47, 33.57], [-9.38, 1.64, 33.45], [-11.52, 0.79, 31.84], [-9.3, 6.19, 31.95], [-10.26, 3.17, 31.21], [-11.66, 2.13, 29.55], [-9.39, 1.0, 29.73], [-12.84, 4.05, 40.85], [-0.5, 5.86, 40.88], [-0.5, 1.76, 40.5], [-12.84, 6.5, 39.15], [-0.51, 4.24, 38.7], [-12.83, 2.34, 38.85], [-0.5, 1.3, 37.2], [-0.41, 5.6, 36.77], [-12.82, 3.5, 36.58], [-12.62, 0.1, 35.33], [-0.5, 2.35, 34.97], [-0.3, 4.75, 34.48], [-12.5, 3.19, 33.0], [-0.04, 0.85, 33.11], [-12.25, 5.6, 33.19], [-0.14, 5.08, 31.45], [-0.26, 2.67, 31.33], [-13.68, 0.76, 29.86], [-2.27, 4.05, 40.85], [-4.03, 5.86, 40.88], [-4.03, 1.76, 40.5], [-2.27, 6.5, 39.15], [-4.03, 4.24, 38.7], [-2.26, 2.34, 38.85], [-4.03, 1.3, 37.2], [-3.94, 5.6, 36.77], [-2.25, 3.5, 36.58], [-2.19, 0.19, 35.14], [-3.88, 2.22, 34.91], [-4.0, 4.7, 34.54], [-2.16, 3.19, 33.05], [-4.23, 0.6, 32.97], [-2.17, 5.71, 32.85], [-4.25, 4.87, 31.49], [-3.99, 2.51, 31.31], [-2.08, 0.95, 31.19], [-5.79, 4.05, 40.85], [-7.55, 5.86, 40.88], [-7.55, 1.76, 40.5], [-5.79, 6.5, 39.15], [-7.55, 4.24, 38.7], [-5.79, 2.34, 38.85], [-7.55, 1.3, 37.2], [-7.46, 5.6, 36.77], [-5.77, 3.5, 36.58], [-5.82, 0.1, 35.22], [-7.43, 2.02, 34.83], [-7.52, 4.46, 34.6], [-5.7, 2.91, 33.26], [-7.19, 0.93, 31.9], [-6.2, 5.57, 32.87], [-7.78, 3.8, 31.73], [-7.16, 2.3, 29.8], [-4.93, 0.68, 30.02]], "relaxed_positions_A": [[-7.05, 5.43, 7.12], [-9.4, 3.08, 8.16], [-9.4, 6.52, 8.47], [-7.05, 3.47, 8.18], [-7.05, 1.42, 9.65], [-7.05, 4.7, 10.15], [-9.4, 0.04, 11.55], [-9.4, 3.27, 11.61], [-7.05, 6.62, 11.54], [-7.05, 4.98, 13.19], [-7.05, 1.66, 13.19], [-9.39, 3.32, 14.85], [-9.39, 0.0, 14.85], [-7.05, 3.32, 14.85], [-7.05, 1.66, 16.51], [-7.05, 4.98, 16.51], [-9.39, 0.0, 18.18], [-9.39, 3.32, 18.18], [-7.05, 0.0, 18.18], [-7.05, 4.98, 19.84], [-7.05, 1.66, 19.84], [-9.39, 3.32, 21.5], [-9.39, 0.0, 21.5], [-7.05, 3.32, 21.5], [-7.05, 1.66, 23.16], [-7.05, 4.98, 23.16], [-9.38, 6.58, 24.82], [-9.38, 3.28, 24.87], [-7.03, 6.59, 24.85], [-6.85, 4.73, 26.31], [-7.06, 1.34, 26.73], [-9.39, 3.41, 27.98], [-9.38, 6.34, 27.82], [-7.0, 3.33, 28.28], [-7.12, 5.48, 29.58], [-2.35, 5.43, 7.12], [-4.7, 3.08, 8.16], [-4.7, 6.52, 8.47], [-2.35, 3.47, 8.18], [-2.35, 1.42, 9.65], [-2.35, 4.7, 10.15], [-4.7, 0.04, 11.55], [-4.7, 3.27, 11.61], [-2.35, 6.62, 11.54], [-2.35, 4.98, 13.19], [-2.35, 1.66, 13.19], [-4.7, 3.32, 14.85], [-4.7, 0.0, 14.85], [-2.35, 3.32, 14.85], [-2.35, 1.66, 16.51], [-2.35, 4.98, 16.51], [-4.7, 0.0, 18.18], [-4.7, 3.32, 18.18], [-2.35, 0.0, 18.18], [-2.35, 4.98, 19.84], [-2.35, 1.66, 19.84], [-4.7, 3.32, 21.5], [-4.7, 0.0, 21.5], [-2.35, 3.32, 21.5], [-2.35, 1.66, 23.16], [-2.35, 4.98, 23.16], [-4.69, 0.13, 24.77], [-4.73, 3.29, 24.69], [-2.36, 6.63, 24.82], [-2.39, 4.66, 26.15], [-2.37, 1.36, 26.79], [-4.56, 3.21, 28.39], [-4.75, 6.5, 27.86], [-2.35, 3.42, 27.99], [-2.27, 5.36, 29.33], [-11.75, 5.43, 7.12], [-0.0, 3.08, 8.16], [-0.01, 6.52, 8.47], [-11.75, 3.47, 8.18], [-11.74, 1.42, 9.65], [-11.74, 4.7, 10.15], [-0.0, 0.04, 11.55], [-0.01, 3.27, 11.61], [-11.75, 6.62, 11.54], [-11.74, 4.98, 13.19], [-11.74, 1.66, 13.19], [0.0, 3.32, 14.85], [0.0, 0.0, 14.85], [-11.74, 3.32, 14.85], [-11.74, 1.66, 16.51], [-11.74, 4.98, 16.51], [0.0, 0.0, 18.18], [0.0, 3.32, 18.18], [-11.74, 0.0, 18.18], [-11.74, 4.98, 19.84], [-11.74, 1.66, 19.84], [0.0, 3.32, 21.5], [0.0, 0.0, 21.5], [-11.74, 3.32, 21.5], [-11.74, 1.66, 23.16], [-11.74, 4.98, 23.16], [-0.02, 0.1, 24.77], [-14.06, 3.3, 24.7], [-11.74, 6.59, 24.81], [-11.91, 4.74, 26.29], [-11.72, 1.33, 26.65], [-0.12, 3.18, 28.22], [-14.04, 6.48, 27.78], [-11.78, 3.29, 28.15], [-11.6, 5.26, 29.72], [-9.32, 4.04, 40.9], [-11.08, 5.85, 40.92], [-11.08, 1.74, 40.55], [-9.32, 6.48, 39.19], [-11.08, 4.22, 38.75], [-9.31, 2.32, 38.89], [-11.08, 1.28, 37.25], [-10.99, 5.58, 36.82], [-9.3, 3.48, 36.63], [-9.31, 6.39, 35.4], [-11.18, 2.41, 35.04], [-10.04, 4.41, 33.67], [-9.37, 1.64, 33.52], [-11.49, 0.72, 31.91], [-9.28, 6.15, 32.04], [-10.33, 3.13, 31.32], [-11.65, 2.12, 29.59], [-9.38, 1.03, 29.83], [-12.84, 4.04, 40.9], [-0.51, 5.85, 40.92], [-0.51, 1.74, 40.55], [-12.84, 6.48, 39.19], [-0.51, 4.22, 38.75], [-12.84, 2.32, 38.89], [-0.51, 1.28, 37.25], [-0.42, 5.58, 36.82], [-12.82, 3.48, 36.63], [-12.64, 0.08, 35.34], [-0.52, 2.28, 35.01], [-0.32, 4.69, 34.56], [-12.51, 3.16, 33.02], [-0.05, 0.86, 33.11], [-12.27, 5.55, 33.24], [-0.15, 5.09, 31.5], [-0.28, 2.69, 31.32], [-13.64, 0.71, 29.99], [-2.27, 4.04, 40.9], [-4.03, 5.85, 40.92], [-4.03, 1.74, 40.55], [-2.27, 6.48, 39.19], [-4.03, 4.22, 38.75], [-2.27, 2.32, 38.89], [-4.03, 1.28, 37.25], [-3.94, 5.58, 36.82], [-2.26, 3.48, 36.63], [-2.19, 0.18, 35.18], [-3.92, 2.2, 34.95], [-3.95, 4.66, 34.6], [-2.14, 3.19, 33.08], [-4.27, 0.64, 33.0], [-2.19, 5.72, 32.89], [-4.24, 4.93, 31.49], [-4.01, 2.57, 31.34], [-2.12, 0.96, 31.23], [-5.79, 4.04, 40.9], [-7.55, 5.85, 40.92], [-7.56, 1.74, 40.55], [-5.8, 6.48, 39.19], [-7.56, 4.22, 38.75], [-5.79, 2.32, 38.89], [-7.55, 1.28, 37.25], [-7.46, 5.58, 36.82], [-5.78, 3.48, 36.63], [-5.81, 0.04, 35.27], [-7.37, 1.97, 34.86], [-7.55, 4.43, 34.66], [-5.71, 2.99, 33.23], [-7.2, 0.95, 31.97], [-6.2, 5.55, 32.91], [-7.87, 3.84, 31.76], [-7.18, 2.32, 29.85], [-4.93, 0.66, 30.12]], "largest_force_eV_per_A": 0.032}, "notes_on_the_results": {"warnings": ["Ca₃PN's bare levels, and so the dipole, are those of its partly filled plane, and may be far from a real surface's. So may the line-up, where the crystals hardly bond.", "The Fermi level has reached r²SCAN's own valence band, whose carriers hold it back, so the barriers are less sure. The edges are read just behind the relaxed atoms.", "The joined cell has rearranged, moving an atom of Pt in Pt₂Ge by 1.6 Å, and another search could end elsewhere.", "The crystals have begun to react or mix, and the values include that. These atoms have lost at least half of their shortest bonds to their own crystal, and are bonded to the other: 1 Pt of Pt₂Ge (from Ge to Ca).", "In the joined cell, through much of the slab of Pt₂Ge, some distances between neighbours have changed by about 0.6 Å beyond any strain, so it may no longer have the structure that is named."]}, "run_times": ["structure search with the learned potential PET-MAD and D3 (177 atoms): 355 s on 16 vCPUs (Intel Xeon).", "r²SCAN+rVV10 potentials and edges of a bulk crystal in our DFT code (5 atoms): 4 s on 16 vCPUs (AMD EPYC).", "HSE06 band edges of a bulk crystal in our DFT code (5 atoms): 7 s on 16 vCPUs (AMD EPYC).", "r²SCAN+rVV10 relaxation of a slab in our DFT code, 3 runs (72 to 177 atoms): 239 to 2,758 s each on 16 vCPUs (Intel Xeon).", "r²SCAN+rVV10 single point of a slab in our DFT code (177 atoms): 795 s on 60 vCPUs (AMD EPYC).", "r²SCAN+rVV10 single point of a slab in our DFT code, 2 runs (72 to 105 atoms): 58 to 301 s each on 16 vCPUs (Intel Xeon)."]}